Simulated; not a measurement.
{"series": "Adsorption of H2S and the thiols, RSH, on Si₀.₅Ge₀.₅(100)-(2×1), with one H on each dimer atom", "what_changes": "the group R", "about": "These values are gathered from the members' own records, and the series may have further members that aren't given here. A pair of members is compared in the methods that have both. The methods disagree on it if two put it in opposite orders, each by more than any stated margin, and it's otherwise too close to tell if one is within that margin. Signs are counted likewise. A percentage is null where the mean size is within the margin. Agreement between methods doesn't show that they're right.", "quantities": [{"quantity": "adsorption energy, in eV", "methods_and_checks": ["Plane-wave PAW DFT, with one adsorbate in a periodic slab's cell. A learned potential proposed the poses, r²SCAN+rVV10 relaxed the best, and the other functionals took its lowest structure, which they relaxed again on metals and left as it was elsewhere, so another form may be lower in them. Each value is for the lowest structure found in which the adsorbate stays whole, counted from the clean slab and the free adsorbate, and is negative for binding. A member that reacted in every start, or in effect in its lowest structure, is missing. Reactions weren't searched for and no barrier was calculated, so a member with no remark on a lower product may be only metastable too. Members can also differ in their cell, as each one's coverage shows, and unlike surfaces in their slab's thickness and in how fully they're ended."], "members": [{"member": "H2S", "note": "0.8 per nm²; no bond to the surface; its class is unchecked against measurements", "r²SCAN+rVV10": -0.22, "rev-vdW-DF2": -0.21, "RPBE-D3": -0.22, "HSE06-D3": -0.3, "ωB97M-V": -0.27}, {"member": "MeSH", "note": "0.8 per nm²; no bond to the surface; its class is unchecked against measurements", "r²SCAN+rVV10": -0.23, "rev-vdW-DF2": -0.21, "RPBE-D3": -0.24, "HSE06-D3": -0.31, "ωB97M-V": -0.27}, {"member": "EtSH", "note": "0.8 per nm²; no bond to the surface; its class is unchecked against measurements", "r²SCAN+rVV10": -0.28, "rev-vdW-DF2": -0.27, "RPBE-D3": -0.27, "HSE06-D3": -0.38, "ωB97M-V": -0.35}, {"member": "BuSH", "note": "0.8 per nm²; no bond to the surface; its class is unchecked against measurements", "r²SCAN+rVV10": -0.4, "rev-vdW-DF2": -0.38, "RPBE-D3": -0.4, "HSE06-D3": -0.5, "ωB97M-V": -0.49}, {"member": "HexSH", "note": "0.8 per nm²; no bond to the surface; its class is unchecked against measurements", "r²SCAN+rVV10": -0.51, "rev-vdW-DF2": -0.5, "RPBE-D3": -0.49, "HSE06-D3": -0.66, "ωB97M-V": -0.62}, {"member": "PhSH", "note": "0.8 per nm²; no bond to the surface; its class is unchecked against measurements", "r²SCAN+rVV10": -0.42, "rev-vdW-DF2": -0.41, "RPBE-D3": -0.43, "HSE06-D3": -0.57, "ωB97M-V": -0.52}], "agreement": {"margin": 0.05, "all methods": {"on_each_member's_sign": {"agree": 6, "disagree": 0}, "on_each_pair's_order": {"agree": 11, "disagree": 0, "too_close_to_tell": 4}}, "rev-vdW-DF2 against r²SCAN+rVV10": {"on_each_member's_sign": {"agree": 6, "disagree": 0}, "on_each_pair's_order": {"agree": 12, "disagree": 0, "too_close_to_tell": 3}, "mean_difference": 0.0133, "mean_absolute_difference_as_percent_of_the_mean_size": 3.9, "mean_absolute_difference_in_changes_between_members_as_percent_of_their_mean_size": 3.7}, "RPBE-D3 against r²SCAN+rVV10": {"on_each_member's_sign": {"agree": 6, "disagree": 0}, "on_each_pair's_order": {"agree": 11, "disagree": 0, "too_close_to_tell": 4}, "mean_difference": 0.00167, "mean_absolute_difference_as_percent_of_the_mean_size": 2.4, "mean_absolute_difference_in_changes_between_members_as_percent_of_their_mean_size": 9.8}, "HSE06-D3 against r²SCAN+rVV10": {"on_each_member's_sign": {"agree": 6, "disagree": 0}, "on_each_pair's_order": {"agree": 12, "disagree": 0, "too_close_to_tell": 3}, "mean_difference": -0.11, "mean_absolute_difference_as_percent_of_the_mean_size": 32.0, "mean_absolute_difference_in_changes_between_members_as_percent_of_their_mean_size": 26.2}, "ωB97M-V against r²SCAN+rVV10": {"on_each_member's_sign": {"agree": 6, "disagree": 0}, "on_each_pair's_order": {"agree": 12, "disagree": 0, "too_close_to_tell": 3}, "mean_difference": -0.0767, "mean_absolute_difference_as_percent_of_the_mean_size": 22.3, "mean_absolute_difference_in_changes_between_members_as_percent_of_their_mean_size": 24.3}}}]}